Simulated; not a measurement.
{"film": "amorphous In–Zn oxide (In:Zn = 2:1)", "defect": "an oxygen vacancy", "series": "Oxygen vacancies in amorphous In–Zn oxide (In:Zn = 2:1), from site to site", "method": "Plane-wave PAW DFT in our DFT code, at the one k-point (¼, ¼, ¼) and at the film's own fixed lattice. r²SCAN found the structures, with the middle of a smooth cutoff at 330 eV in the searches and then at 540 eV. HSE06, DD-PBE0 and HISS are single points at those structures, at 510 eV. DD-PBE0 has 1/ε∞ = 0.246 of exact exchange, by the film's calculated ε∞, and HISS is a double range-separated hybrid. An even number of electrons was relaxed without spin, and then tested for a lower magnetic state in r²SCAN, but in the hybrids only at saddles with a narrow gap. \"HSE06, relaxed\" is no single point, but has each structure converged again in HSE06. At each charge DFT relaxed starting structures about the site, and for a full shell that stayed there a learned potential proposed more. The lowest form at the site was taken, which needn't be the lowest in the cell. Where hops were searched, it then settled, step by step, into any lower minimum that it reaches with its electrons kept, either over less than 0.2 eV or, if that minimum is no hop away, by a way no higher than its lowest hop. Values are for the settled form unless they say otherwise. A vacancy lies at that O site of the perfect film which is left over when all O are matched to those by the least movement, so it can move while trapped electrons stay on some of the same metals. An ionised one often settles at another site, and its main level then includes that move. Annealing, which wasn't done, would let an ionised one find lower sites and the glass close up further about it, and so raise its levels. A hop moves an O or H by over 1.5 Å to another site, or changes what an H is bonded to. It keeps any trapped electrons at every minimum and saddle on its way, and in r²SCAN has a barrier back of at least 0.15 eV. Its barrier is r²SCAN's highest saddle over the start, with no zero-point energy or correction for images. Where it has several, those within 0.1 eV of that one were tested too, and some lower ones, as where its prefactor is large. Its rate adds the waiting time over any of them that lengthens the wait by a quarter or more in some method. An untested one may still be the slowest. A rate is along that one way, and counts no time in any minimum but the start. A hop's end may fall further. A single hop may be undone, so these aren't the activation energies of diffusion. Climbing-image nudged elastic bands (NEBs) ran towards the likeliest neighbouring minima. A saddle was sought at each hump, and any that converged was relaxed down both sides, until saddles, or NEBs with no hump, joined the two ends, or a few rounds had run. The lowest hops found are given, with each sort of end in turn. Rates are from harmonic transition-state theory with quantum modes and no thermal expansion, times Skodje and Truhlar's tunnelling factor for a parabolic barrier. A prefactor is one saddle's rate divided by exp(−barrier/kT), so it includes the zero-point energy, which the barrier leaves out. Every method's rate has r²SCAN's prefactor, in which any other mode within 15 cm⁻¹ of zero counts as 15. The modes are the whole cell's, at the lower cutoff. Structures and charges are r²SCAN's. In, Ga and Zn count as bonded to O within 2.65, 2.35 and 2.5 Å, and to H within 2.45, 2.2 and 2.25. A bond to O is broken or made if it passes that by 0.15 Å on both sides. Coordinates are in Å from the O, the vacant site, the H or the middle of two H.", "film's_making": "The film is modelled by 8 cubic, periodic and stoichiometric cells of 168 atoms, with no surface and no hydrogen of their own. A learned potential cooled each from a melt, at 30 K/ps from 1,900 to 700 K, at no pressure. Most compositions were cooled more slowly, but those like this one then tend to crystallise. r²SCAN relaxed the cells to zero pressure, though a cube keeps a shear stress of about 1 GPa, and aged them: it put a vacancy (neutral, and +2) or a proton at each O, or a hydride beside each metal atom, relaxed, undid that and relaxed again, and kept any form that was over 0.04 eV lower with no O–O or metal–metal bond. A wider search can still find lower ones. A sputtered or ALD film isn't made so, and its structure may differ.", "known_errors": "At 34 sites r²SCAN's search was repeated with twice the effort and another seed. Of their 50 lowest barriers, 37 stayed within 0.05 eV. The rest moved by a median of 24%, and three several-fold, mostly as the defect began in another form. At the full cutoff and with opposite finite differences, 12 hops' r²SCAN prefactors moved by 0.08 of a decade (root mean square; 20%), but the harmonic approximation itself wasn't tested. Converged again in cells eight times as large, in r²SCAN at the lower cutoff, 61 barriers moved by 0.10 eV (root mean square; 12% of their mean), and most where the defect rearranges the film widely. Nine more had saddles whose filled level lay over r²SCAN's conduction edge or within 0.3 eV of it, and at least four of those ionised. Even with their electrons kept at the defect, the nine fell by 25% on average (17% in HSE06 at those structures), and two by over 75%. At the same structures, 31 r²SCAN barriers differed in VASP by 0.05 eV (root mean square; 6%). Against the RPA at the same structures, 36 barriers of defects with H were on average 12% lower in r²SCAN, and 7 to 8% in HSE06 and DD-PBE0, while HISS's scattered by 12%. For 24 of bare vacancies, the root mean square difference was 5% in HSE06 and DD-PBE0, 10% in r²SCAN and 14% in HISS. ", "lab_check": "We found no measured barrier or rate that is known to be this defect's, so these values are unchecked. Models of films' anneals and transistors' drift that were built on like calculations have missed their tests against measurements.", "cell": {"atoms": "In48 Zn24 O96", "side_Å": 13.01, "film's_density_g/cm³": 6.48}, "site": "cell 6, site 154 (In3), an O that was chosen at random, apart from its cell's others", "charges": [{"charge": "+2", "start": {"vacant_O_site_in_the_perfect_film": {"its_metals_(and_how_many_O_each_has)": "In at 2.04 Å (5 O), In at 2.10 Å (4 O), In at 2.15 Å (6 O)", "Bader_charge_e": -1.25, "electron's_potential_energy_over_the_mean_at_O_eV": -0.02}}, "search": "13 relaxations at neighbouring places, 19 NEBs and 24 saddles", "hops": [{"hop": "the vacancy moves", "saddles_on_the_way": 1, "film's_change": {"furthest_move": "O by 1.96 Å", "move_over_0.5_Å": "4 O and 1 Zn", "bonds_broken": "2 In–O and 2 Zn–O", "bonds_made": "4 In–O and 1 Zn–O"}, "saddle": {"its_unstable_mode_moves_most": "O", "moving_O's_metals": "In at 2.06 Å (5 O), In at 2.23 Å (5 O), In at 2.30 Å (6 O)", "atoms_within_3.5_Å_of_the_moving_O_xyz": "O 0.00 0.00 0.00; In 0.48 1.92 -0.57; In -0.72 -1.58 1.40; In -1.15 -0.69 -1.87; O -1.72 -2.02 -0.40; O -0.34 1.17 -2.60; O 0.67 -2.03 -1.97; In 2.27 -0.74 -1.80; O -1.27 2.73 0.28; O 1.20 2.47 1.39; In -0.42 1.75 2.57; O -0.79 -0.35 3.10; O 0.92 -2.78 1.44; In -2.91 1.44 0.35; O -2.86 0.79 -1.80", "imaginary_wavenumber_cm⁻¹": 135}, "end": {"metals_about_the_emptied_site": "In4"}, "end_over_the_start_eV": {"r²SCAN": -0.31, "HSE06": -0.24, "DD-PBE0": -0.24, "HISS": -0.17}, "barrier_eV": {"r²SCAN": 0.76, "HSE06": 0.89, "DD-PBE0": 0.89, "HISS": 1.02, "HSE06, relaxed": 0.87}, "barrier's_range_across_methods": {"eV": 0.26, "percent_of_their_mean": 30}, "zero-point_change_eV": -0.03, "rates": {"100 °C": {"prefactor_THz": 17.0, "log10_of_the_rate_per_second": {"r²SCAN": 3.0, "HSE06": 1.3, "DD-PBE0": 1.3, "HISS": -0.5, "HSE06, relaxed": 1.4}, "range_in_decades": 3.5}, "250 °C": {"prefactor_THz": 15.0, "log10_of_the_rate_per_second": {"r²SCAN": 5.9, "HSE06": 4.7, "DD-PBE0": 4.7, "HISS": 3.4, "HSE06, relaxed": 4.8}, "range_in_decades": 2.5}, "400 °C": {"prefactor_THz": 15.0, "log10_of_the_rate_per_second": {"r²SCAN": 7.5, "HSE06": 6.5, "DD-PBE0": 6.5, "HISS": 5.6, "HSE06, relaxed": 6.6}, "range_in_decades": 2.0}}, "notes": ["At the end, relaxing in HSE06 led to another structure, with a move of 0.5 Å, so that has no value."]}, {"hop": "the vacancy moves", "saddles_on_the_way": 3, "at_the_highest": "a rearrangement on the way", "film's_change": {"furthest_move": "O by 3.42 Å", "move_over_0.5_Å": "3 O and 1 In", "bonds_broken": "4 In–O and 1 Zn–O", "bonds_made": "4 In–O and 1 Zn–O"}, "saddle": {"its_unstable_mode_moves_most": "In", "moving_O's_metals": "In at 2.16 Å (5 O), In at 2.17 Å (5 O), In at 2.22 Å (6 O)", "atoms_within_3.5_Å_of_the_moving_O_xyz": "O 0.00 0.00 0.00; In -1.02 0.12 -1.90; In 1.45 1.42 0.76; In -1.86 -0.18 1.19; O -2.35 -1.28 -0.72; In 1.69 -2.03 0.96; Zn -1.18 2.61 0.09; O 2.33 -0.22 1.70; O -2.35 1.48 -1.12; O -0.63 -0.13 2.99; O 2.34 1.91 -1.06; O -2.15 1.92 1.62; O 0.19 1.39 -3.01; O 0.35 2.91 1.60", "imaginary_wavenumber_cm⁻¹": 92}, "end": {"metals_about_the_emptied_site": "In3"}, "end_over_the_start_eV": {"r²SCAN": 0.07, "HSE06": 0.01, "DD-PBE0": 0.0, "HISS": -0.07, "HSE06, relaxed": 0.01}, "barrier_eV": {"r²SCAN": 0.91, "HSE06": 0.88, "DD-PBE0": 0.88, "HISS": 0.9, "HSE06, relaxed": 0.88}, "barrier's_range_across_methods": {"eV": 0.03, "percent_of_their_mean": 3}, "zero-point_change_eV": 0.0, "rates": {"100 °C": {"prefactor_THz": 5.1, "log10_of_the_rate_per_second": {"r²SCAN": 0.5, "HSE06": 0.8, "DD-PBE0": 0.8, "HISS": 0.5, "HSE06, relaxed": 0.8}, "range_in_decades": 0.3}, "250 °C": {"prefactor_THz": 5.5, "log10_of_the_rate_per_second": {"r²SCAN": 4.0, "HSE06": 4.2, "DD-PBE0": 4.2, "HISS": 4.0, "HSE06, relaxed": 4.2}, "range_in_decades": 0.2}, "400 °C": {"prefactor_THz": 5.7, "log10_of_the_rate_per_second": {"r²SCAN": 6.0, "HSE06": 6.2, "DD-PBE0": 6.1, "HISS": 6.0, "HSE06, relaxed": 6.1}, "range_in_decades": 0.2}}}, {"hop": "the vacancy moves", "saddles_on_the_way": 3, "film's_change": {"furthest_move": "O by 3.45 Å", "move_over_0.5_Å": "3 O and 1 In", "bonds_broken": "4 In–O and 3 Zn–O", "bonds_made": "4 In–O and 2 Zn–O"}, "saddle": {"its_unstable_mode_moves_most": "O", "moving_O's_metals": "In at 2.02 Å (5 O), In at 2.05 Å (5 O)", "atoms_within_3.5_Å_of_the_moving_O_xyz": "O 0.00 0.00 0.00; In 1.21 -0.71 -1.45; In -0.52 1.98 0.01; O -2.12 0.52 1.42; In 1.54 0.09 2.21; O -0.50 -2.05 -1.71; In -2.23 -0.87 -1.29; O 0.36 1.95 2.01; O -0.14 -2.47 1.83; O 0.85 0.55 -3.03; O 2.90 0.95 -1.03; In -1.94 -1.55 2.15; O -2.72 -2.11 0.22; In -0.26 -3.46 -0.05; O 0.76 3.23 -1.06", "imaginary_wavenumber_cm⁻¹": 173}, "end": {"metals_about_the_emptied_site": "In2Zn2"}, "end_over_the_start_eV": {"r²SCAN": 0.49, "HSE06": 0.43, "DD-PBE0": 0.43, "HISS": 0.34, "HSE06, relaxed": 0.44}, "barrier_eV": {"r²SCAN": 0.94, "HSE06": 0.98, "DD-PBE0": 0.98, "HISS": 1.01, "HSE06, relaxed": 0.98}, "barrier's_range_across_methods": {"eV": 0.07, "percent_of_their_mean": 8}, "zero-point_change_eV": 0.01, "other_saddles_that_slow_it": [{"over_r²SCAN's_highest_eV": {"r²SCAN": -0.02, "HSE06": -0.05, "DD-PBE0": -0.04, "HISS": -0.01}, "imaginary_wavenumber_cm⁻¹": 87, "zero-point_change_eV": 0.0, "prefactor_THz": {"100 °C": 1.6, "250 °C": 1.6, "400 °C": 1.7}}, {"over_r²SCAN's_highest_eV": {"r²SCAN": -0.03, "HSE06": -0.1, "DD-PBE0": -0.09, "HISS": -0.11}, "imaginary_wavenumber_cm⁻¹": 92, "zero-point_change_eV": 0.0, "prefactor_THz": {"100 °C": 5.1, "250 °C": 5.5, "400 °C": 5.7}}], "rates": {"100 °C": {"prefactor_THz": 2.1, "log10_of_the_rate_per_second": {"r²SCAN": -0.6, "HSE06": -1.0, "DD-PBE0": -1.0, "HISS": -1.6, "HSE06, relaxed": -1.0}, "range_in_decades": 1.0}, "250 °C": {"prefactor_THz": 2.3, "log10_of_the_rate_per_second": {"r²SCAN": 3.0, "HSE06": 2.7, "DD-PBE0": 2.7, "HISS": 2.3, "HSE06, relaxed": 2.8}, "range_in_decades": 0.7}, "400 °C": {"prefactor_THz": 2.4, "log10_of_the_rate_per_second": {"r²SCAN": 5.0, "HSE06": 4.8, "DD-PBE0": 4.8, "HISS": 4.5, "HSE06, relaxed": 4.8}, "range_in_decades": 0.5}}, "notes": ["Its rates count the other saddles given too, while the barrier and the prefactor beside them are those of r²SCAN's highest alone. A height over it is from single points at both saddles, as the search left them, with spin tested only at a narrow gap. Relaxed HSE06 takes HSE06's."]}]}, {"charge": "0", "start": {"vacant_O_site_in_the_perfect_film": {"its_metals_(and_how_many_O_each_has)": "In at 2.04 Å (5 O), In at 2.10 Å (4 O), In at 2.15 Å (6 O)", "Bader_charge_e": -1.25, "electron's_potential_energy_over_the_mean_at_O_eV": -0.02}, "trapped_electrons": {"of_the_highest_filled_level": "In with 4 O has 24% (and gains 0.68 e), In with 5 O has 11% (and gains 0.34 e)", "closest_of_those_metals": "In–In at 2.87 Å, against 3.36 in the perfect film"}}, "search": "14 relaxations at neighbouring places, 16 NEBs and 21 saddles", "ionising": "It can give electrons to the conduction band. In r²SCAN the lowest such way found has its top 0.97 eV over the start. That is only an upper bound, and has no rate, since the band lies well over its true edge at this k-point.", "hops": "None with a converged saddle and its electrons trapped all the way was found within about 3.5 eV, which doesn't show that there is none.", "notes": ["Its first way out only rearranged the O about it, while its electrons stayed on the same two metals. The search went on past such minima, and counted them as its own site."]}], "note_on_the_runs": "A run of rough relaxations has up to four, with the time of all and the steps of the longest.", "run_times": ["rough r²SCAN relaxations of a search, in our DFT code, 8 runs (167 atoms): 111 to 457 s each on 4 vCPUs (AMD EPYC).", "rough r²SCAN bands, with their saddles and descents, in our DFT code, 31 runs (167 atoms): 113 to 1,174 s each on 8 vCPUs (AMD EPYC, Intel Xeon).", "r²SCAN saddle search and single point, in our DFT code, 4 runs (167 atoms): 192 to 257 s each on 8 vCPUs (AMD EPYC).", "single points in HSE06, DD-PBE0, HISS, with the search for lower states, in our DFT code, 4 runs (167 atoms): 36 to 50 s each on one H200.", "HSE06 saddle search and single point, in our DFT code, 2 runs (167 atoms): 30 to 31 s each on one H200.", "r²SCAN relaxation and single point, in our DFT code, 3 runs (167 atoms): 139 to 209 s each on 8 vCPUs (AMD EPYC).", "HSE06 relaxation and single point, in our DFT code, 3 runs (167 atoms): 20 to 22 s each on one H200.", "the whole cell's rough r²SCAN force constants, by finite differences, in our DFT code, 4 runs (167 atoms): 166 to 196 s each on one H200.", "single points in HSE06, DD-PBE0, HISS, with the search for lower states, in our DFT code, 2 runs (167 atoms): 44 to 52 s each on one H100.", "HSE06 saddle search and single point, in our DFT code (167 atoms): 30 s on one H100.", "rough r²SCAN bands, with their saddles and descents, in our DFT code, 4 runs (167 atoms): 16 to 29 s each on one H100.", "the whole cell's rough r²SCAN force constants, by finite differences, in our DFT code (167 atoms): 189 s on one H100.", "single points in r²SCAN, HSE06, DD-PBE0, HISS, with the search for lower states, in our DFT code, 3 runs (167 atoms): 39 to 66 s each on one H100."]}